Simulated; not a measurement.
{"property": "local vibrational modes of a defect", "host": "θ-Al₂O₃", "formula": "Al2O3", "defect": "a vacancy of O paired with an interstitial H", "symbol": "v_O–H_i", "charge": "-1", "space_group_of_the_host": "C2/m", "series": ["Local modes of an interstitial H paired with another defect, in θ-Al₂O₃", "Local modes of v_O–H_i in θ-Al₂O₃, by charge", "Local modes of v_O–H_i(-1) across hosts"], "method": "Every value is calculated by DFT, and not measured, in the plane-wave PAW program VASP 6.6.1, and is in the meta-GGA r²SCAN unless it's under another method's name. The cell has 100 sites, on the lattice of r²SCAN in our DFT code, with one mean-value k-point, a cutoff of 500 eV and the PAW files Al, H_GW and O_GW_new. Its charge has a uniform background, and its forces no correction for that. Each run began with a rough one in PBEsol, from neutral atoms, whose mismatch in charge can set off a BRMIX warning there. The form and spin that it starts from were the lowest at this charge in HSE06, in a search of many sites, shapes and spins in our DFT code, on an earlier build, in which this charge is stable for some Fermi levels. That leaves out states whose carrier spreads into the host's bands. Such a search misses a lower form in about 4% of cases. r²SCAN relaxed that start, and moved the light atom (H#1) by ±0.02 Å along three axes. The other force constants began as the perfect supercell's in r²SCAN, with guessed springs for new bonds. Those that a local mode needs were then calculated, by further moves along it, until at least 95% of it lay along calculated moves. That analysis is by our own code. To compare methods, the screened hybrid HSE06 and the GGAs PBEsol and RPBE were each set to relax the defect in that cell, and to move it there along the highest of those modes, up to three (only the highest of a degenerate set), allowing for a small change in their shape. As a check, r²SCAN did the same in a larger cell, of 190 sites. All keep that one lattice. Each method's own would change its values. There is no dispersion term, spin–orbit coupling, temperature or zero-point expansion of the lattice.", "lab_check": "For modes of H, r²SCAN passed a check against 43 measured lines, mostly stretches, in Si, Ge, III–V and II–VI compounds and oxides. Taking the anharmonic fundamental where one is given, it was 3.3% off on average and 12% at worst, and its changes between defects in one host were 15% off, with the right sign in all 61 that were over 3%. Ten of those stretches have only a harmonic value, which was 5% too high on average. With the same anharmonic shifts, HSE06 was about 4% off (mostly too high), PBEsol 6% (mostly too low) and RPBE 3%. Over both H and heavier atoms, 45 isotope shifts were 4.6% off. Most of the measured lines were read in abstracts, reviews and tables, and no mode in a gap of the host's bands was among them.", "known_error": "In 95 defects in oxides, nitrides and other crystals with wide gaps, a cell of about twice this size changed local modes by 0.5% on average and 2.6% at most, but for one that relaxed otherwise. A 2×2×2 k-mesh changed those of about 120 defects by 0.2% on average and 3% at most. Harder PAW files at 950 eV changed 115 defects' modes by 0.5% on average and 7% at most. Moving every atom changed three defects' by at most 0.2%. A mode near a band's edge can count as local in one cell and not in another, and one can be missed if it's weakly localised, above all in a gap, or if it lies mostly on a displaced neighbour. Under 1,000 cm⁻¹ HSE06's values, which come from its forces, are now and then rough. ", "definitions": "A local mode here lies outside the perfect crystal's phonon bands (over 1% above their top, or in a gap and 2.5% clear of them), and has at least 30% of its kinetic energy on the light atoms and their neighbours. The defect's other atoms may have modes of their own, which are given apart, and only where they were calculated and lie over 2% above the bands. The point group is that of the atoms within about 3 Å of the defect, to 0.05 Å. Modes that it makes degenerate are given as one, at their mean, since the cell's shape and its k-points can split them, and can lower the point group too. Wavenumbers are harmonic unless they're called anharmonic, and are for each element's commonest isotope. Whether a mode shows in infrared absorption or Raman scattering isn't calculated. A light atom's force constants and own wavenumbers are with every other atom held, along its three principal axes, and aren't lines of a spectrum. Its quartiles are those of the wavenumbers among which its kinetic energy along that axis is shared once all atoms move. Inside the host's bands these are rough, since they rest mostly on the perfect crystal's force constants, and are no sharp lines. A small v is a vacancy.", "structure_in_r²SCAN": {"shape": "One H lies between the sites, with 2 Al at 1.59 Å. A 3-fold site of O is empty, 1.89 Å from the H.", "point_group": "Cs", "atoms_Å": {"H#1": "0.000 0.000 0.000", "Al#2": "0.937 -1.263 0.254", "Al#3": "0.937 1.264 0.253"}, "largest_force_left_eV/Å": 0.005}, "electrons_in_r²SCAN": {"net_spin_μB": 0, "least_gap_within_one_spin_at_the_k_point_eV": 3.46, "energies_of_other_net_spins_above_it_unrelaxed_eV": {"2 μB": 3.18}}, "top_of_the_host's_phonon_bands_in_r²SCAN": "955 cm⁻¹, from the force constants of a perfect cell of 190 sites. Those lack the long-range field of the longest longitudinal optical waves, which may lie higher, or in a gap. Without that field a gap among the optical bands can also close, and a mode in it then isn't listed.", "local_modes": [{"r²SCAN_wavenumber_cm⁻¹": 2150, "degeneracy": 1, "lies": "125% above the host's phonon bands", "motion": "H#1 moves to and fro between Al#2 and Al#3, lengthening one distance as it shortens the other: an asymmetric stretch.", "shares_of_its_kinetic_energy": {"H#1": 0.98}, "moves_for_a_longest_of_1": {"H#1": "0.00 1.00 0.00"}, "changes_of_bonds_with_those_moves": {"H#1–Al#2": 0.81, "H#1–Al#3": -0.81}, "isotopes_in_r²SCAN": [{"change": "D in place of H at H#1", "wavenumber_cm⁻¹": 1537, "shift_cm⁻¹": -612.8, "ratio_of_H's_to_D's": 1.399}], "by_method_cm⁻¹": {"r²SCAN": 2150, "HSE06": 2110, "PBEsol": 2038, "RPBE": 2107, "r²SCAN in the larger cell": 2145}, "methods'_range_as_%_of_their_mean": 5.3}, {"r²SCAN_wavenumber_cm⁻¹": 1692, "degeneracy": 1, "lies": "77% above the host's phonon bands", "shares_of_its_kinetic_energy": {"H#1": 0.96}, "moves_for_a_longest_of_1": {"H#1": "-0.98 0.00 -0.18"}, "changes_of_bonds_with_those_moves": {"H#1–Al#2": 0.63, "H#1–Al#3": 0.63}, "isotopes_in_r²SCAN": [{"change": "D in place of H at H#1", "wavenumber_cm⁻¹": 1224, "shift_cm⁻¹": -467.8, "ratio_of_H's_to_D's": 1.382}], "by_method_cm⁻¹": {"r²SCAN": 1692, "HSE06": 1684, "PBEsol": 1640, "RPBE": 1681, "r²SCAN in the larger cell": 1697}, "methods'_range_as_%_of_their_mean": 3.1}, {"r²SCAN_wavenumber_cm⁻¹": 1183, "degeneracy": 1, "lies": "24% above the host's phonon bands", "motion": "H#1 moves across its bonds to Al#2 and Al#3: a bend, or wag.", "shares_of_its_kinetic_energy": {"H#1": 0.92}, "moves_for_a_longest_of_1": {"H#1": "0.18 0.00 -0.98"}, "isotopes_in_r²SCAN": [{"change": "D in place of H at H#1", "no_value": "It then mixes with other modes, or no longer counts as local."}], "by_method_cm⁻¹": {"r²SCAN": 1183, "HSE06": 1165, "PBEsol": 1117, "RPBE": 1141, "r²SCAN in the larger cell": 1179}, "methods'_range_as_%_of_their_mean": 5.7}], "light_atoms_in_r²SCAN": [{"atom": "H#1", "neighbours_Å": {"Al#2": 1.593, "Al#3": 1.593}, "angle_between_them_°": 105, "principal_axes": [{"axis": "0.00 1.00 0.00", "force_constant_eV/Å²": 16.8, "own_wavenumber_cm⁻¹": 2129, "quartiles_cm⁻¹": [2150, 2150, 2150]}, {"axis": "0.99 0.00 0.17", "force_constant_eV/Å²": 10.2, "own_wavenumber_cm⁻¹": 1660, "quartiles_cm⁻¹": [1690, 1690, 1690]}, {"axis": "0.17 0.00 -0.99", "force_constant_eV/Å²": 4.85, "own_wavenumber_cm⁻¹": 1144, "quartiles_cm⁻¹": [1180, 1180, 1180]}], "harmonic_zero_point_energy_saved_by_D_meV": 88}], "bonds_by_method_Å": {"mean from H#1 to Al#2 and Al#3": {"r²SCAN": 1.593, "HSE06": 1.6, "PBEsol": 1.614, "RPBE": 1.598, "r²SCAN in the larger cell": 1.594}}, "host_crystal": {"primitive_cell_Å": ["0.0000 2.9100 0.0000", "-1.3533 0.0000 5.4554", "5.9045 -1.4550 -0.0128"], "supercell_matrices": {"100 sites": [[-2, 1, 1], [-3, -1, -1], [0, -2, 0]]}}, "run_times": ["r²SCAN relaxation, force constants and local modes, in VASP, in the small cell (100 atoms): 1,763 s on 16 vCPUs (AMD EPYC).", "HSE06 relaxation and displacements, in VASP, in the small cell (100 atoms): 2,291 s on 32 vCPUs (AMD EPYC).", "PBEsol relaxation and displacements, in VASP, in the small cell (100 atoms): 593 s on 16 vCPUs (AMD EPYC).", "RPBE relaxation and displacements, in VASP, in the small cell (100 atoms): 351 s on 16 vCPUs (AMD EPYC).", "r²SCAN relaxation and displacements, in VASP, in the main cell (190 atoms): 5,005 s on 16 vCPUs (AMD EPYC).", "r²SCAN single point at another spin, in VASP, in the small cell (100 atoms): 200 s on 16 vCPUs (AMD EPYC)."]}